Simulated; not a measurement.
{"formula": "NaOsF8", "space_group": "P4/nmm", "property": "magnetic ordering temperature, exchange couplings and magnons", "method": {"name": "r²SCAN fit to collinear orders' energies, with a classical Monte Carlo", "program": "The DFT code and UppASD 6.0.2", "known_error": "On insulators in our tests, it came within a quarter of the measured ordering temperature for 8 of 17, and was mostly too high."}, "notes": ["The couplings are from the energies of collinear orders, with the relaxed crystal held. 14 runs were made, in cells of up to 40 atoms. The k-meshes have 24 to 48 points.", "The magnons are from linear spin-wave theory without anisotropy.", "The Curie–Weiss temperature is much rougher than an ordering temperature, and can have the wrong sign where couplings compete.", "A coupling's neighbours are the number of such pairs that an atom of its first site has, on average.", "With the same couplings, quantum spins S would have mean-field and Curie–Weiss temperatures (S + 1)/S times as large as these classical ones.", "The values leave out spin–orbit coupling.", "The remaining notes are on the crystal's structure and ground state.", "The magnetic orders were compared without spin–orbit coupling, which is strong on Os, and can change which is lowest.", "r²SCAN can choose the wrong magnetic order, or give one to a crystal that really has none."], "caution": "Some of these results are doubtful; see the notes after them.", "structure": {"origin_choice": 2, "cell": {"a": 7.114, "c": 4.799}, "sites": [["Na", "2a", 0.75, 0.25, 0], ["Os", "2c", 0.25, 0.25, 0.3994], ["F", "8i", 0.25, 0.0231, 0.6057], ["F", "8j", 0.0911, 0.0911, 0.1828]], "relaxed_in": "r²SCAN", "starting_structure": "a guess, made by putting other elements into another crystal's structure, and relaxing or resizing it with learned potentials"}, "values": {"neel_temperature_K": 8.2, "mean_field_temperature_K": 18, "curie_weiss_temperature_K": -13, "model_keeps_the_order": true, "magnon_bandwidth_meV": 10, "fastest_magnon_speed_km_per_s": 5.8, "slowest_magnon_speed_km_per_s": 1.8, "mean_spins_with_what_they_induce_μB": {"Os": 1.0}, "chief_couplings": [{"pair": "Os–Os", "distance_Å": 4.8, "neighbours": 2, "spins": "opposed", "J_meV": -1.96}, {"pair": "Os–Os", "distance_Å": 5.12, "neighbours": 4, "spins": "parallel", "J_meV": 0.14}, {"pair": "Os–Os", "distance_Å": 6.32, "neighbours": 4, "spins": "opposed", "J_meV": -0.02}]}, "ground_state": {"method": "r²SCAN", "program": "dft", "energy_above_hull_meV_per_atom": 0, "magnetic_order": "antiferromagnetic"}, "notes_on_the_results": {"notes": ["They are fitted to E = −Σ J e·e over pairs of unit vectors, so a positive J favours parallel spins. There are 5 couplings, out to 8.6 Å, which take in those of longer bonds. Of the couplings, 2 are too small to tell from none, and taken as none. The fit has no separate term for one bond within that reach, at 7.65 Å, so its coupling is either missing or taken in by others. The fit misses the energies by 0.01 meV per spin, where those energies span 4.5 meV per spin.", "All of one atom's couplings add up to: Os +4.58 meV. In such a sum each counts as positive where it favours this order. In the model, parallel spins lie 4.0 meV per spin above this order, with the structure held.", "In the model this order is stable against every small turn, so no spiral, canting or other order lies lower.", "The remaining notes are on the crystal's structure and ground state.", "Without a U, the gap in r²SCAN of a compound with moments on an open d shell can be several times too narrow."]}, "run_times": {"this_property": ["r²SCAN single point, 9 runs (40 atoms, spin-polarised): from 9 s (36 k-points) to 19 s (24 k-points) on 16 vCPUs, summing to 1.8 min.", "r²SCAN single point, 5 runs (spin-polarised): from 12 s (20 atoms, 48 k-points) to 31 s (40 atoms, 3×3×3 k-mesh) on 4 vCPUs (Intel Xeon), summing to 95 s.", "UppASD, classical Heisenberg Monte Carlo temperature scan with the model's ground state and spin waves (4 spins and 20 couplings per cell, supercells of some thousands of spins): 24 s on 16 vCPUs (AMD EPYC).", "Together these used 42 vCPU-minutes."]}}